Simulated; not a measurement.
{"property": "nucleation of a metal on a surface: a small cluster, flat against heaped", "metal": "Al", "atoms": 4, "substrate": "Si(111), with one H on each top Si atom", "series": ["Al clusters on Si(111), with one H on each top Si atom, by the number of atoms", "Clusters of 4 atoms on Si(111), with one H on each top Si atom, by the metal", "Clusters of 4 Al atoms, by the substrate"], "slab": "The slab was cut from the bulk crystal, with 3 bilayers and an H-capped back. The lowest bilayer and its H are held. Its cell has 72 atoms.", "method": "Plane-wave PAW DFT, with a dipole correction, a 2×2 k-mesh and 0.03 eV of Gaussian smearing, from which the energies are extrapolated to none. r²SCAN+rVV10 (cutoff 510 eV) chose the structures. PBEsol (510 eV) and rev-vdW-DF2 (510 eV) relaxed those again wherever they give a value, with no wider search. All are on r²SCAN+rVV10's lattice. HSE06+D3(BJ) (510 eV) gives single points on r²SCAN+rVV10's structures. In the DFT code each final energy had a search for lower electronic states with collinear spins, which doesn't try every magnetic order. There is no spin–orbit, zero-point or thermal term, and no vibrations were calculated. The free atom is in each method's lowest state, which needn't be the real atom's.", "search": "The learned potentials PET-MAD-S v1.6.0 and PET-OMat-S v1.0.0 (with D3) and a third one relaxed 522 random, grown and altered starts, some of them as deep as the lone adatom, and any that split or came within 4.3 Å of its periodic image was dropped. r²SCAN+rVV10 at 450 eV on a 1×1 k-mesh shifted off Γ began to relax 35 of their low structures, and went on with 10, of which 4 had the full settings. A potential also chose some of the relaxations' steps, but every structure here ends on DFT's own forces (at most 0.06 eV/Å, or 0.08 in the other relaxed methods).", "definitions": "A cluster is heaped if an atom sits on top of others, or stands over 1.2 Å above one and clearly further from the slab, so an upright one counts. Any other is called flat, and can be tilted, puckered or even three-dimensional. Either may be a saddle. One under which a bond of the slab has parted counts apart, as reacted. Reactions, alloying and defects weren't searched for. But for their difference, the energies are of the lower of flat and heaped, and a positive binding is a gain.", "known_errors": "This method missed our own marks against measurements. In r²SCAN+rVV10, dimers' binding on metals had a median error of 47% (0.09 eV; always guessing the measured median gives 34%), too strong in 6 of 14, with the right sign in 10 of 11 changes over 0.1 eV. Lone atoms' binding, nearly all on metals, had a median error of 26% (0.53 eV; always guessing the measured median gives 15%), too strong in 21 of 26, with the right sign in 48 of 62 changes over 0.1 eV. Whether the flat cluster of six is the lower gave the observed wetting in 50 of 59 pairs, and wrongly said 'wets' in 9 and 'does not wet' in 0, while guessing that metals alone are wetted gets 50. No nitride, silica or passivated face was among these. A search of twice the effort from another seed, on 25 random pairs of this sort, ended over 0.1 eV lower for 8 of 129 structures and as much higher for 1 (by at most 1.2 eV, or 11% of that one's binding against free atoms). It found 6 forms that the first hadn't, and missed 3. With a denser mesh (and a metal one layer thicker) or a wider sheet, the binding per atom of 12 clusters of four against free atoms moved by at most 0.09 eV (2%). Heaped less flat moved by at most 0.11 eV (10% of its mean size), but for one case whose new search missed the lowest heap, by 2.0 eV.", "doubts": ["Some of these results are doubtful; see the notes after them."], "note": "Its flat form's atoms differ in height by 1.4 Å, so that form isn't a level layer.", "energies_eV": {"heaped less flat, for the whole cluster (positive if flat is lower)": {"r²SCAN+rVV10": 0.44, "HSE06+D3(BJ)": 0.39}, "binding per atom, against lone adatoms": {"r²SCAN+rVV10": 1.09, "HSE06+D3(BJ)": 0.86}, "binding of the last atom, against a lone adatom": {"r²SCAN+rVV10": 2.13}, "energy per atom over the bulk metal": {"r²SCAN+rVV10": 1.82}, "binding per atom, against free atoms": {"r²SCAN+rVV10": 1.92, "HSE06+D3(BJ)": 1.91}, "binding against two clusters, of 2 and 2 atoms": {"r²SCAN+rVV10": 2.36, "HSE06+D3(BJ)": 2.08}}, "agreement_on_the_sign": {"heaped less flat, for the whole cluster (positive if flat is lower)": "all 2 methods agree", "binding per atom, against lone adatoms": "all 2 methods agree"}, "changes_of_form": ["In PBEsol the flat cluster reacted with the surface.", "In rev-vdW-DF2 the flat cluster reacted with the surface.", "In PBEsol the heaped cluster reacted with the surface.", "Of the flat structures that r²SCAN+rVV10 followed, 1 came too near its periodic image, 2 became heaped and 3 reacted with the surface. So the one that is given may be barely stable, or a saddle.", "Of the heaped structures that r²SCAN+rVV10 followed, 3 became flat and 4 reacted with the surface. So the one that is given may be barely stable, or a saddle."], "reacted_over_the_lowest_intact_in_r²SCAN+rVV10_eV": -2.09, "structures_in_r²SCAN+rVV10": {"surface_cell_ang": [[11.53, 0.0], [-5.77, 9.99]], "flat": {"shape": "planar", "raised_atoms": 0, "distances_between_neighbours_ang": [2.46, 2.47, 2.66, 2.66, 2.91], "each_atom's_nearest_in_the_slab_ang": ["H 1.72, Si 2.71", "H 1.74, Si 2.74", "H 2.03", "H 1.93"], "heights_over_the_clean_slab's_highest_atom_but_H_ang": [2.82, 2.83, 3.4, 2.01], "largest_move_of_a_slab_atom_but_H_ang": 0.2, "atoms'_Hirshfeld_moments_muB": [0.0, 0.0, 0.0, 0.0], "moment_of_the_cell_muB": 0.0, "highest_filled_and_lowest_empty_level_on_the_mesh_from_the_vacuum_eV": [-4.82, -3.88], "binding_within_the_cluster_lifted_off_and_frozen_eV": 6.45, "binding_of_that_frozen_cluster_to_the_slab_eV": 1.22, "distance_to_its_periodic_image_ang": 8.4, "atoms_from_its_middle_ang": ["Al 1.46 -0.04 0.06", "Al -1.45 -0.13 0.06", "Al -0.06 2.07 0.64", "Al 0.05 -1.90 -0.76"], "nearest_slab_atoms_ang": ["H 2.42 0.45 -1.28", "H -2.50 0.26 -1.27", "H 0.02 -3.74 -1.32", "H -0.03 2.84 -1.24", "Si 1.84 -0.52 -2.58", "Si -1.86 -0.53 -2.61", "Si -0.01 -3.87 -2.89"]}, "heaped": {"shape": "planar", "raised_atoms": 1, "distances_between_neighbours_ang": [2.54, 2.55, 2.55, 2.56, 2.79], "each_atom's_nearest_in_the_slab_ang": ["H 2.03", "H 1.72, Si 2.72", "H 3.28", "H 2.31"], "heights_over_the_clean_slab's_highest_atom_but_H_ang": [2.98, 2.72, 4.1, 3.15], "largest_move_of_a_slab_atom_but_H_ang": 0.07, "atoms'_Hirshfeld_moments_muB": [0.0, 0.0, 0.0, 0.0], "moment_of_the_cell_muB": 0.0, "highest_filled_and_lowest_empty_level_on_the_mesh_from_the_vacuum_eV": [-4.47, -3.9], "binding_within_the_cluster_lifted_off_and_frozen_eV": 6.5, "binding_of_that_frozen_cluster_to_the_slab_eV": 0.72, "distance_to_its_periodic_image_ang": 7.4, "atoms_from_its_middle_ang": ["Al -2.07 0.23 -0.26", "Al -0.07 -1.31 -0.52", "Al 0.04 1.11 0.86", "Al 2.10 -0.03 -0.09"], "nearest_slab_atoms_ang": ["H -0.02 -2.56 -1.69", "H -2.09 1.62 -1.75", "H 1.98 1.58 -1.73", "Si -0.05 -1.84 -3.19", "H 3.90 -1.89 -1.73", "H -4.00 -1.90 -1.73", "Si -1.99 1.49 -3.27"]}, "reacted": {"shape": "planar", "distances_between_neighbours_ang": [2.45, 2.57, 2.62, 2.67, 2.72], "each_atom's_nearest_in_the_slab_ang": ["H 1.76, H 1.92", "H 1.59, Si 2.63", "H 2.62, Si 2.93", "H 1.79, Si 2.52"], "heights_over_the_clean_slab's_highest_atom_but_H_ang": [1.93, 2.63, 2.65, 2.62], "slab_bonds_parted": {"H–Si": 2}, "largest_move_of_a_slab_atom_but_H_ang": 0.17, "atoms'_Hirshfeld_moments_muB": [0.0, 0.0, 0.0, 0.0], "moment_of_the_cell_muB": 0.0, "highest_filled_and_lowest_empty_level_on_the_mesh_from_the_vacuum_eV": [-4.88, -3.73], "distance_to_its_periodic_image_ang": 7.2, "atoms_from_its_middle_ang": ["Al -1.17 -0.31 -0.53", "Al 0.67 -2.12 0.17", "Al 1.23 0.26 0.19", "Al -0.72 2.17 0.16"], "nearest_slab_atoms_ang": ["H 0.96 -3.66 0.43", "H -2.00 0.94 0.39", "H -2.80 -1.20 -1.02", "Si -1.02 1.99 -2.33", "H 2.87 1.96 -0.95", "Si 0.93 -1.25 -2.30", "Si -0.92 -0.16 -3.32", "Si -2.88 -1.29 -2.59", "H -1.03 -4.68 -0.95"]}}, "states_in_HSE06+D3(BJ)": {"flat": {"moment_of_the_cell_muB": 0.0, "highest_filled_and_lowest_empty_level_on_the_mesh_from_the_vacuum_eV": [-4.89, -3.72]}, "heaped": {"moment_of_the_cell_muB": 0.0, "highest_filled_and_lowest_empty_level_on_the_mesh_from_the_vacuum_eV": [-4.62, -3.73]}, "clean slab": {"band_edges_from_the_vacuum_on_a_3x3_mesh_through_Gamma_eV": [-5.15, -3.44]}, "D3's_part_of_heaped_less_flat_which_can_jump_with_coordination_eV": 0.09}, "lone_adatom": {"binding_against_the_free_atom_eV": {"r²SCAN+rVV10": 0.82, "PBEsol": 1.37, "rev-vdW-DF2": 0.87, "HSE06+D3(BJ)": 1.05}, "in_r²SCAN+rVV10": {"each_atom's_nearest_in_the_slab_ang": ["H 2.35, H 2.49, H 2.52"], "heights_over_the_clean_slab's_highest_atom_but_H_ang": [1.9], "largest_move_of_a_slab_atom_but_H_ang": 0.07, "bader_charge_e": 0.53, "atoms'_Hirshfeld_moments_muB": [-0.3], "moment_of_the_cell_muB": -1.0, "highest_filled_and_lowest_empty_level_on_the_mesh_from_the_vacuum_eV": [-3.72, -3.51]}}, "free_atom's_unpaired_electrons": {"r²SCAN+rVV10": 1.0, "PBEsol": 1.0, "rev-vdW-DF2": 1.0, "HSE06+D3(BJ)": 1.0}, "bulk_metal_cohesive_energy_eV": {"r²SCAN+rVV10": 3.74, "PBEsol": 3.81, "rev-vdW-DF2": 3.35}, "clean_slab_in_r²SCAN+rVV10": {"band_edges_from_the_vacuum_on_a_3x3_mesh_through_Gamma_eV": [-4.92, -3.63]}, "other_runs": "Those of the lone adatom, the clean slab and the other references are in this pair's record of two atoms, and each smaller cluster's in its own.", "notes_on_the_results": {"doubts": ["The lone adatom is only metastable. A separate search found one that stretches or opens a bond of the surface, and is more strongly bound by 0.21 eV in PBEsol (13% of its binding), 0.57 eV in r²SCAN+rVV10 (41% of its binding) and 0.34 eV in rev-vdW-DF2 (28% of its binding).", "With 2, 3 and 4 Al a reacted structure lies lower in r²SCAN+rVV10, so the intact ones that the energies use are only metastable.", "The program questioned the state or energy of the lone adatom in HSE06+D3(BJ) (dispersion_reference_change)."]}, "run_times": ["relaxations with a learned potential, and not DFT, 5 runs (76 atoms): 1 to 29 s each on one shared H100.", "search for a cluster's structures on the learned potential PET-MAD-S v1.6.0 (76 atoms): 329 s on 8 vCPUs (Intel Xeon).", "search for a cluster's structures on the learned potential PET-OMat-S v1.0.0 (76 atoms): 294 s on 8 vCPUs (Intel Xeon).", "r²SCAN+rVV10 points of a first look at a cluster, in the DFT code, 9 runs (76 atoms): 45 to 496 s each on 8 vCPUs (AMD EPYC, AMD EPYC 9755, Intel Xeon).", "r²SCAN+rVV10 points of a first look at a cluster (first steps chosen on PET-MAD-S v1.6.0, corrected to them), in the DFT code, 8 runs (76 atoms): 68 to 221 s each on 8 vCPUs (AMD EPYC, Intel Xeon).", "r²SCAN+rVV10 points of a first look at a cluster (first steps chosen on PET-OMat-S v1.0.0, corrected to them), in the DFT code, 11 runs (76 atoms): 64 to 400 s each on 8 vCPUs (AMD EPYC, Intel Xeon).", "r²SCAN+rVV10 points that relax a cluster (first steps chosen on PET-OMat-S v1.0.0, corrected to them), in the DFT code, 3 runs (76 atoms): 314 to 647 s each on 8 vCPUs (AMD EPYC, AMD EPYC 9755).", "r²SCAN+rVV10 points that relax a cluster (first steps chosen on PET-MAD-S v1.6.0, corrected to them), in the DFT code, 2 runs (76 atoms): 123 to 437 s each on 8 vCPUs (AMD EPYC).", "r²SCAN+rVV10 points that relax a cluster, in the DFT code, 4 runs (76 atoms): 38 to 52 s each on 8 vCPUs (AMD EPYC, AMD EPYC 9755, Intel Xeon).", "r²SCAN+rVV10 points that relax a cluster, with the search for lower states, in the DFT code, 4 runs (76 atoms): 166 to 1,079 s each on 16 vCPUs (AMD EPYC, AMD EPYC 9755, Intel Xeon).", "search for a cluster's structures at the lone adatom's depth, on the learned potential PET-MAD-S v1.6.0, 2 runs (76 atoms): 111 to 165 s each on 16 vCPUs (AMD EPYC, Intel Xeon).", "search for a cluster's structures at the lone adatom's depth, on the learned potential PET-OMat-S v1.0.0, 2 runs (76 atoms): 97 to 112 s each on 16 vCPUs (AMD EPYC, Intel Xeon).", "r²SCAN+rVV10 points of a first look at a cluster (first steps chosen on PET-MAD-S v1.6.0, corrected to them), in the DFT code, 4 runs (76 atoms): 22 to 24 s each on one H100.", "r²SCAN+rVV10 points of a first look at a cluster (first steps chosen on PET-OMat-S v1.0.0, corrected to them), in the DFT code, 3 runs (76 atoms): 20 to 28 s each on one H100.", "r²SCAN+rVV10 points that relax a cluster (first steps chosen on PET-OMat-S v1.0.0, corrected to them), in the DFT code (76 atoms): 55 s on one H100.", "PBEsol points that relax a cluster, with the search for lower states, in the DFT code, 5 runs (76 atoms): 90 to 342 s each on 16 vCPUs (AMD EPYC, Intel Xeon, Intel Xeon 6975P-C).", "rev-vdW-DF2 points that relax a cluster, with the search for lower states, in the DFT code, 3 runs (76 atoms): 187 to 209 s each on 16 vCPUs (AMD EPYC).", "HSE06+D3(BJ) single point of a cluster on its slab, with the search for lower states, in the DFT code, 2 runs (76 atoms): 283 to 1,744 s each on 32 vCPUs (AMD EPYC, Intel Xeon).", "r²SCAN+rVV10 single points of a cluster lifted off its slab, with the search for lower states, in the DFT code, 2 runs (4 atoms): 159 to 443 s each on 8 vCPUs (AMD EPYC 9755, Intel Xeon)."]}